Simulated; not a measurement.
{"material": "Pm-3m PbTiO₃(100) on Pm-3m KMgH₃(100)", "family": "junctions of semiconductors and insulators", "design": {"substrate": "KMgH3", "film": "PbTiO3 Pm-3m", "fit": 1}, "method": "One abrupt interface between two stoichiometric slabs in vacuum, at 0 K, with the film strained to the substrate. Indices are on the axes of each space group's standard setting. Each crystal was relaxed beforehand in r²SCAN+rVV10 in VASP. The learned potential PET-MAD ranked its faces and endings, and with D3 chose the arrangement, and but for magnetic metals and some other magnets set the film's thinning and inner displacements and each slab's far face, which DFT holds as they are. r²SCAN+rVV10 in our DFT code (PAW, 480 eV, dipole correction) relaxed up to 6 Å on each side of the interface, and the same atoms of each slab alone, for up to three pairs of endings. The values are those of the pair with the highest work of separation less the cost of its two cuts, which is the potential's less what the bare slabs gain in DFT. A further search with PET-MAD and D3 then tried KMgH₃(100) with further neutral cuts. Its best pair of endings was relaxed in the same way, with its next if that was within 0.5 J/m², unless the potential put them over 1.5 J/m² behind the first search's best. They're ranked against single points of the first search's leading pair on that build, whose relaxed bare film they use where they share it. In that ranking the cuts' costs are from the bare slabs' DFT energies. Any lead of under 0.4 J/m² then counts as a tie, as does one against a further pair that rests on the cost of a slab whose two faces are unlike. Band edges are those of the unstrained bulk crystals in HSE06, plus any spin–orbit shift, lined up by the atoms' potentials in each slab's middle, and followed to the interface along any field there. The spin–orbit shifts of PbTiO₃ are HSE06's own, on that build. They're how far the whole zone's edges move, against the mean potential, when the coupling is turned on.", "check_against_measurements": {"summary": "The valence offsets were compared with published measurements on 103 pairs, whatever face was measured, and the conduction offsets on 40, many of them derived from measured gaps. They were 0.91 and 0.93 eV off (root mean square). Half of the valence offsets were within 0.38 eV, but 19 missed by over 1 eV, and the worst by 3.9 eV. Sorted afterwards, those with a face that is said to be made neutral by a partly filled plane, or with a warning of a field, did no better than predicting no change, and those with a gap of over 6 eV were about 1.2 eV off. The work and the dipole are unchecked. About a fifth of the library was added after this comparison: most of its magnets, ordered alloys and semimetals, every crystal of over 24 atoms, and those with Pr, Nd or a noble gas.", "properties": {"valence offset": {"bar": "missed, with a mean error in a change of 0.92 eV, against a bar of 0.35 and 1.76 for predicting no change", "least_change_taken_as_resolved": "0.95 eV"}, "conduction offset": {"bar": "missed, with a mean error in a change of 0.70 eV, against a bar of 0.35 and 1.42 for predicting no change", "least_change_taken_as_resolved": "0.95 eV"}}}, "warnings": ["Nothing tests how far the two crystals would react in time, or whether this interface could be grown. Other faces, endings or oxygen contents can give very different values."], "caution": "Some of these results are doubtful; see the notes after them.", "substrate": {"formula": "KMgH3", "space_group": "Pm-3m", "lattice_lengths_A": [3.974, 3.974, 3.974], "face": "(100)", "cells_in_the_ending": 2, "outer_planes_before_relaxing": "K₂H₂, Mg₂H₄ at 2.0 Å", "on_the_relaxed_bare_face": "each element's outermost atom lies at a depth of 0.0 Å for H, 0.0 Å for K and 2.0 Å for Mg", "hse06_gap_eV": 3.62, "r2scan_rvv10_gap_without_spin_orbit_coupling_eV": 3.22, "spin_orbit_coupling_included": false, "bare_ionisation_energy_eV": 3.78, "bare_electron_affinity_eV": 0.16}, "film": {"formula": "PbTiO3", "space_group": "Pm-3m", "lattice_lengths_A": [3.93, 3.93, 3.93], "face": "(100)", "cells_in_the_ending": 1, "outer_planes_before_relaxing": "TiO₂, PbO at 2.0 Å", "on_the_relaxed_bare_face": "each element's outermost atom lies at a depth of 0.0 Å for O, 0.1 Å for Ti and 1.8 Å for Pb", "note": "The lattice lengths are the unstrained crystal's, and the bare levels the strained film's.", "hse06_gap_eV": 2.69, "r2scan_rvv10_gap_without_spin_orbit_coupling_eV": 1.9, "spin_orbit_coupling_included": true, "bare_ionisation_energy_eV": 6.24, "bare_electron_affinity_eV": 3.55}, "fit": "2 cells of PbTiO₃(100) on 2 of KMgH₃(100), with [01-1] along [011], in 31.6 Å² and 100 atoms; the film is strained by +1.1% and +1.1% in the plane and −0.6% along its normal", "values": {"valence_offset_eV": -0.5, "conduction_offset_eV": -1.42, "work_of_separation_J_per_m2": 1.65, "shortest_distance_across_A": 1.97, "interface_dipole_eV": 1.96, "alignment": "staggered (type II), with the lower conduction edge in PbTiO₃ and the higher valence edge in KMgH₃"}, "standard_errors": {"work_of_separation_J_per_m2": 0.04, "valence_offset_eV": 0.15, "conduction_offset_eV": 0.15, "interface_dipole_eV": 0.88, "shortest_distance_across_A": 0.01}, "definitions": {"valence_offset_eV": "The film's valence edge less the substrate's.", "conduction_offset_eV": "The film's conduction edge less the substrate's.", "work_of_separation_J_per_m2": "The energy to part the interface into two relaxed slabs, with the film still strained.", "shortest_distance_across_A": "The shortest distance between an atom of the substrate and one of the film.", "interface_dipole_eV": "How far joining raises the film's levels against the substrate's, from where a common vacuum level puts them.", "standard_errors": "Rough allowances for tied endings, a field in a slab, charge in r²SCAN's bands or a semimetal's gap on the k-mesh. They aren't statistical, and leave out the method's own error."}, "search": ["the learned potential PET-MAD, with D3's dispersion, relaxed 32 placings of 2 pairs of endings in its first search and 32 more in its further one, and has a work of separation of 1.73 J/m² for the reported placing", "KMgH₃ ends, before relaxing and in 2 cells of its face, in K₂H₂, Mg₂H₄ at 2.0 Å", "PbTiO₃ ends, before relaxing and in one cell of its face, in TiO₂, PbO at 2.0 Å"], "other_endings": ["in the same DFT with KMgH₃ ending in Mg₂H₄, K₂H₂ at 2.0 Å, which ranks 0.09 J/m² behind: valence offset −0.79 eV, conduction offset −1.72 eV, dipole +0.20 eV and work of separation 1.56 J/m², with a bare ionisation energy of 5.25 eV for KMgH₃ and Ti–H nearest across (its joined cell's furthest atom, of H, moved 0.27 Å)", "in the same functional, on the earlier build, with KMgH₃ ending in KH, Mg₂H₄ at 2.0 Å, which ranks 0.87 J/m² behind: valence offset −0.60 eV, conduction offset −1.53 eV, dipole +1.40 eV and work of separation 1.00 J/m², with a bare ionisation energy of 4.26 eV for KMgH₃ and Ti–H nearest across (its joined cell's furthest atom, of Pb, moved 0.32 Å)", "in the same functional, on the earlier build, with KMgH₃ ending in KH, Mg₂H₄ at 2.0 Å and PbTiO₃ ending in PbO, TiO₂ at 2.0 Å, which ranks 1.40 J/m² behind: valence offset +0.06 eV, conduction offset −0.86 eV, dipole +1.12 eV and work of separation 0.45 J/m², with a bare ionisation energy of 4.26 eV for KMgH₃, a bare ionisation energy of 5.32 eV for PbTiO₃ and Pb–H nearest across (its joined cell's furthest atom, of Pb, moved 0.45 Å)", "in the potential alone with KMgH₃ ending in Mg₂H₄, K₂H₂ at 2.0 Å and PbTiO₃ ending in PbO, TiO₂ at 2.0 Å, from a further search, which ranks 0.22 J/m² behind there; it didn't go on to DFT"], "bonding": "shortest distance across 1.97 Å (Ti–H, the film's atom first); contacts within 1.17 times their covalent radii and 0.7 Å of both atoms' shortest: Ti–H 6.3 per nm² at 1.97 Å, O–K 25.3 per nm² at 2.71–2.80 Å", "structure": {"cell_A": [[3.974, 3.974, 0.0], [-3.974, 3.974, 0.0], [0.0, 0.0, 50.4]], "symbols": "Mg H H Mg H H K H K H Mg H H Mg H H K H K H Mg H H Mg H H K H K H Mg H H Mg H H K H K H Mg H H Mg H H K H K H Pb O Ti O O Pb O Ti O O Pb O Ti O O Pb O Ti O O Pb O Ti O O Pb O Ti O O Pb O Ti O O Pb O Ti O O Pb O Ti O O Pb O Ti O O", "substrate_atoms": 50, "positions_from_the_learned_potential_A": [[-1.98, 5.96, 6.66], [-0.0, 5.96, 6.56], [1.99, 3.97, 6.56], [1.99, 5.95, 6.66], [-0.0, 1.98, 6.56], [-1.99, 3.97, 6.56], [-0.0, 7.95, 8.52], [1.98, 1.98, 8.58], [0.0, 3.97, 8.51], [1.98, 5.96, 8.58], [-1.99, 5.96, 10.54], [-0.0, 5.96, 10.54], [1.99, 3.97, 10.55], [1.99, 5.96, 10.54], [-0.0, 1.99, 10.54], [-1.99, 3.97, 10.55], [0.0, 0.0, 12.51], [1.99, 1.99, 12.51], [0.0, 3.97, 12.51], [-1.99, 1.99, 12.51], [1.99, 1.99, 14.5], [0.0, 5.96, 14.5], [1.99, 3.97, 14.5], [-1.99, 1.99, 14.5], [0.0, 1.99, 14.5], [-1.99, 3.97, 14.5], [0.0, 0.0, 16.49], [1.99, 1.99, 16.49], [0.0, 3.97, 16.49], [-1.99, 1.99, 16.49], [1.99, 1.99, 18.47], [0.0, 5.96, 18.47], [1.99, 3.97, 18.47], [-1.99, 1.99, 18.47], [0.0, 1.99, 18.47], [-1.99, 3.97, 18.47], [3.97, 3.97, 20.45], [1.99, 1.99, 20.44], [-0.0, 3.97, 20.45], [-1.99, 1.99, 20.44], [-1.99, 5.96, 22.41], [0.0, 5.96, 22.39], [1.99, 3.98, 22.4], [-1.99, 1.99, 22.41], [0.0, 1.99, 22.4], [-1.99, 3.98, 22.39], [-0.01, 0.02, 24.39], [-1.96, 5.94, 24.41], [-0.01, 3.99, 24.39], [-1.96, 1.97, 24.41], [-3.51, 4.06, 43.82], [1.85, 5.95, 43.84], [-1.83, 2.02, 41.99], [-2.1, 3.96, 41.97], [-0.04, 5.91, 41.94], [-3.73, 4.04, 39.94], [1.9, 5.94, 39.98], [-1.98, 1.99, 38.03], [-1.98, 3.97, 38.03], [0.01, 5.96, 38.03], [-3.96, 3.97, 36.08], [-1.98, 1.99, 36.08], [-1.98, 1.99, 34.13], [-1.98, 3.97, 34.13], [0.01, 5.96, 34.13], [-3.96, 3.97, 32.18], [-1.98, 1.99, 32.18], [-2.07, 2.07, 30.25], [-1.92, 3.93, 30.24], [0.06, 5.9, 30.24], [3.8, 4.14, 28.23], [-1.9, 1.91, 28.28], [-2.1, 2.1, 26.39], [-1.94, 3.92, 26.31], [0.06, 5.93, 26.3], [0.47, 4.06, 43.82], [1.85, 1.97, 43.84], [-1.83, 6.0, 41.99], [1.88, 3.96, 41.97], [-0.04, 1.94, 41.94], [0.24, 4.04, 39.94], [1.9, 1.96, 39.98], [-1.98, 5.96, 38.03], [2.0, 3.97, 38.03], [0.01, 1.99, 38.03], [0.01, 3.97, 36.08], [-1.98, 5.96, 36.08], [-1.98, 5.96, 34.13], [2.0, 3.97, 34.13], [0.01, 1.99, 34.13], [0.01, 3.97, 32.18], [-1.98, 5.96, 32.18], [1.91, 2.07, 30.25], [2.06, 3.93, 30.24], [0.06, 1.94, 30.24], [-0.18, 4.14, 28.22], [-1.89, 5.89, 28.28], [1.88, 2.1, 26.39], [2.03, 3.93, 26.3], [0.06, 1.95, 26.3]], "relaxed_positions_A": [[-1.98, 5.96, 6.66], [-0.0, 5.96, 6.56], [1.99, 3.97, 6.56], [1.99, 5.95, 6.66], [-0.0, 1.98, 6.56], [-1.99, 3.97, 6.56], [-0.0, 7.95, 8.52], [1.98, 1.98, 8.58], [0.0, 3.97, 8.51], [1.98, 5.96, 8.58], [-1.99, 5.96, 10.54], [-0.0, 5.96, 10.54], [1.99, 3.97, 10.55], [1.99, 5.96, 10.54], [-0.0, 1.99, 10.54], [-1.99, 3.97, 10.55], [0.0, 0.0, 12.51], [1.99, 1.99, 12.51], [0.0, 3.97, 12.51], [-1.99, 1.99, 12.51], [1.99, 1.99, 14.5], [0.0, 5.96, 14.5], [1.99, 3.97, 14.5], [-1.99, 1.99, 14.5], [0.0, 1.99, 14.5], [-1.99, 3.97, 14.5], [0.0, 0.0, 16.49], [1.99, 1.99, 16.49], [0.0, 3.97, 16.49], [-1.99, 1.99, 16.49], [1.99, 1.99, 18.47], [0.0, 5.96, 18.47], [1.99, 3.97, 18.47], [-1.99, 1.99, 18.47], [0.0, 1.99, 18.47], [-1.99, 3.97, 18.47], [3.97, 3.98, 20.46], [1.99, 1.99, 20.45], [-0.0, 3.98, 20.46], [-1.99, 1.99, 20.45], [-1.99, 5.96, 22.43], [-0.0, 5.97, 22.43], [1.98, 3.98, 22.43], [-1.99, 1.99, 22.43], [0.0, 1.99, 22.43], [-1.99, 3.98, 22.43], [-0.01, 0.02, 24.41], [-1.96, 5.94, 24.43], [-0.01, 3.99, 24.41], [-1.96, 1.97, 24.43], [-3.51, 4.06, 43.83], [1.85, 5.94, 43.86], [-1.83, 2.02, 42.0], [-2.09, 3.95, 41.99], [-0.03, 5.9, 41.96], [-3.73, 4.03, 39.96], [1.9, 5.93, 40.0], [-1.98, 1.98, 38.05], [-1.98, 3.97, 38.05], [0.01, 5.96, 38.05], [-3.96, 3.97, 36.1], [-1.98, 1.98, 36.1], [-1.98, 1.98, 34.15], [-1.98, 3.97, 34.15], [0.01, 5.96, 34.15], [-3.96, 3.97, 32.19], [-1.98, 1.98, 32.19], [-2.06, 2.07, 30.26], [-1.92, 3.92, 30.25], [0.06, 5.9, 30.26], [3.8, 4.14, 28.25], [-1.89, 1.9, 28.29], [-2.1, 2.1, 26.4], [-1.94, 3.92, 26.32], [0.06, 5.92, 26.32], [0.47, 4.06, 43.83], [1.85, 1.97, 43.86], [-1.83, 5.99, 42.0], [1.88, 3.95, 41.99], [-0.03, 1.93, 41.96], [0.24, 4.03, 39.96], [1.9, 1.96, 40.0], [-1.98, 5.96, 38.05], [2.0, 3.97, 38.05], [0.01, 1.98, 38.05], [0.01, 3.97, 36.1], [-1.98, 5.96, 36.1], [-1.98, 5.96, 34.15], [2.0, 3.97, 34.15], [0.01, 1.98, 34.15], [0.01, 3.97, 32.19], [-1.98, 5.96, 32.19], [1.91, 2.07, 30.26], [2.06, 3.92, 30.25], [0.06, 1.93, 30.25], [-0.17, 4.14, 28.25], [-1.89, 5.88, 28.29], [1.88, 2.1, 26.4], [2.03, 3.92, 26.32], [0.06, 1.95, 26.32]], "largest_force_eV_per_A": 0.064}, "notes_on_the_results": {"warnings": ["Another arrangement ties with the reported one, so its values could have come first.", "A pair of endings that didn't go on to DFT is about as low in the potential, and the standard errors don't allow for it.", "The comparison with measurements was made on an earlier build than this pair's runs, and wasn't repeated on theirs.", "The comparison with measurements had no search of the whole zone, and took every spin–orbit shift from r²SCAN, so it doesn't test how the edges of PbTiO₃ are found here."]}, "run_times": ["structure search with the learned potential PET-MAD and D3 (100 atoms): 253 s on 16 vCPUs (Intel Xeon).", "r²SCAN+rVV10 potentials and edges of a bulk crystal in our DFT code, 2 runs (5 atoms): 7 s each on 16 vCPUs (AMD EPYC).", "HSE06 band edges of a bulk crystal in our DFT code, 2 runs (5 atoms): 4 to 5 s each on 16 vCPUs (AMD EPYC, Intel Xeon).", "r²SCAN+rVV10 relaxation of a slab in our DFT code, 5 runs (50 to 100 atoms): 61 to 203 s each on 16 vCPUs (AMD EPYC, Intel Xeon).", "r²SCAN+rVV10 single point of a slab in our DFT code, 5 runs (50 to 100 atoms): 13 to 67 s each on 16 vCPUs (AMD EPYC).", "structure search with the learned potential PET-MAD and D3 (100 atoms): 240 s on 16 vCPUs (Intel Xeon).", "r²SCAN+rVV10 single point of a slab in our DFT code, 7 runs (50 to 100 atoms): 16 to 512 s each on 8 vCPUs (AMD EPYC, Intel Xeon).", "potentials and band edges of a bulk crystal in our DFT code, in r²SCAN+rVV10, 2 runs (5 atoms): 3 s each on 16 vCPUs (AMD EPYC).", "r²SCAN+rVV10 relaxation of a slab in our DFT code, 2 runs (100 atoms): 203 to 424 s each on 16 vCPUs (Intel Xeon).", "r²SCAN+rVV10 relaxation of a slab in our DFT code, 2 runs (50 atoms): 22 to 32 s each on 8 vCPUs (AMD EPYC).", "energies of bare slabs, with their faces cut and relaxed, in the learned potential PET-MAD with D3, 2 runs (50 atoms): 28 to 29 s each on 4 vCPUs (Intel Xeon).", "HSE06 band edges of KMgH₃, at listed points and over the zone, in our DFT code (5 atoms): 9 s on 16 vCPUs (Intel Xeon).", "HSE06 band edges of PbTiO₃, at listed points and over the zone, in our DFT code (5 atoms): 7 s on 16 vCPUs (AMD EPYC).", "HSE06 band edges of PbTiO₃ over the zone, without and with spin–orbit coupling, each started from r²SCAN, in our DFT code (5 atoms): 71 s on 16 vCPUs (Intel Xeon)."]}